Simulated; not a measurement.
{"material": "P6/mmm YSi₂(11-20) on I4₁/amd LuVO₄(100)", "family": "metals on semiconductors and insulators", "design": {"substrate": "LuVO4", "film": "YSi2 P6/mmm", "fit": 1}, "method": "One abrupt interface between two stoichiometric slabs in vacuum, at 0 K, with the film strained to the substrate. Indices are on the axes of each space group's standard setting. Each crystal was relaxed beforehand in r²SCAN+rVV10 in VASP. The learned potential PET-MAD ranked its faces and endings, and with D3 chose the arrangement, and but for magnetic metals and some other magnets set the film's thinning and inner displacements and each slab's far face, which DFT holds as they are. r²SCAN+rVV10 in our DFT code (PAW, 480 eV, dipole correction) relaxed up to 6 Å on each side of the interface, and the same atoms of each slab alone, for up to three pairs of endings. The values are those of the pair with the highest work of separation less the cost of its two cuts, which is the potential's less what the bare slabs gain in DFT. Band edges are those of the unstrained bulk crystals in HSE06, plus any spin–orbit shift from r²SCAN in VASP, lined up by the atoms' potentials in each slab's middle, and followed to the interface along any field there.", "check_against_measurements": {"summary": "The barriers were compared with published measurements on 249 pairs, whatever face was measured and with a pair's two barriers related by its measured gap, and were 0.45 eV off for electrons and 0.53 for holes (root mean square), with the largest misses on wide gaps. Their differences between two substrates under one metal beat predicting none, though for electrons only narrowly without the gaps of over 5 eV, but those between two metals on one substrate didn't: they were 0.44 eV off against 0.38, though 70% of those measured at 0.2 eV or more had the right sign. The works were compared with those of 62 pairs, mostly from liquid drops on ceramics or glass and then raised by 28% (the median by which the solid metals' calculated surface energies exceed their liquids' measured surface tensions), and were 0.76 J/m² too high on average, most of all on nitrides, SiC and diamond, and their differences were worse than predicting none (1.04 against 0.54 J/m²). The dipole is unchecked. Where two metals' barriers were calculated to differ by 0.65 eV or more, the measured difference was typically a third of that, so a ranking of metals is the calculation's, and may not hold in real contacts. The 25 electron barriers that were calculated at 0.6 eV or less, with 1.5 eV or more for holes, were 0.5 eV too low on average. About a fifth of the library was added after this comparison: most of its magnets, ordered alloys and semimetals, every crystal of over 24 atoms, and those with Pr, Nd or a noble gas. Eleven electron barriers with those metals, seven of them Cr's, were then 0.77 eV off, or 0.43 without Cr on BN, which was 2.2 eV too low. Three more were stopped unfinished.", "properties": {"electron barrier": {"bar": "missed, with an error in a change of substrate of 0.63 eV, against a bar of 0.40 and 1.31 for predicting no change", "least_change_taken_as_resolved": "0.65 eV"}, "hole barrier": {"bar": "missed, with an error in a change of substrate of 0.80 eV, against a bar of 0.40 and 1.71 for predicting no change", "least_change_taken_as_resolved": "0.8 eV"}}, "failed": {"a barrier's change between two metals on one substrate": "an error of 0.44 eV, against a bar of 0.40 and 0.38 for predicting no change", "work of separation": "an error in a change of 1.04 J/m², against a bar of 0.45 and 0.54 for predicting no change"}}, "known_limit": "Against measurements of liquid metals on crystals with a gap, this method's works of separation did worse than predicting no change. They are those of ideal, clean faces, and can be many times the measured ones, above all on diamond, SiC and nitrides. Where our DFT code holds a lanthanide's 4f shell in the core, it uses pslibrary's PAW files with an added f projector. That projector was set by agreement with VASP, so a repeat in VASP isn't wholly independent.", "warnings": ["The 4f electrons of Lu are held in the core, as for a trivalent atom, by pslibrary's PAW files with an added f projector that was set by agreement with VASP.", "Nothing tests how far the two crystals would react in time, or whether this interface could be grown. Other faces, endings or oxygen contents can give very different values."], "caution": "Some of these results are doubtful; see the notes after them.", "substrate": {"formula": "LuVO4", "space_group": "I4_1/amd", "lattice_lengths_A": [6.945, 6.945, 6.195], "face": "(100)", "cells_in_the_ending": 1, "outer_planes_before_relaxing": "O₂, Lu₂V₂O₄ at 1.3 Å, O₂ at 2.6 Å", "on_the_relaxed_bare_face": "each element's outermost atom lies at a depth of 0.0 Å for O, 1.2 Å for V and 1.3 Å for Lu", "hse06_gap_eV": 4.42, "r2scan_rvv10_gap_without_spin_orbit_coupling_eV": 3.26, "spin_orbit_coupling_included": true, "bare_ionisation_energy_eV": 8.71, "bare_electron_affinity_eV": 4.29}, "film": {"formula": "YSi2", "space_group": "P6/mmm", "lattice_lengths_A": [4.067, 4.067, 3.975], "face": "(11-20)", "cells_in_the_ending": 1, "outer_planes_before_relaxing": "YSi₂, YSi₂ at 2.0 Å", "on_the_relaxed_bare_face": "each element's outermost atom lies at a depth of 0.0 Å for Si and 0.3 Å for Y", "note": "The lattice lengths are the unstrained crystal's, and the bare levels the strained film's.", "bare_work_function_eV": 3.86}, "fit": "3 cells of YSi₂(11-20) on 2 of LuVO₄(100), with [1-100] along [010], in 86.0 Å² and 198 atoms; the film is strained by +3.9% and −1.4% in the plane and −0.1% along its normal", "values": {"electron_barrier_eV": 0.44, "hole_barrier_eV": 3.98, "work_of_separation_J_per_m2": 0.66, "shortest_distance_across_A": 1.75, "interface_dipole_eV": -0.87}, "standard_errors": {"electron_barrier_eV": 0.2, "hole_barrier_eV": 0.2, "interface_dipole_eV": 0.2}, "definitions": {"electron_barrier_eV": "The substrate's conduction edge less the Fermi level.", "hole_barrier_eV": "The Fermi level less the substrate's valence edge.", "work_of_separation_J_per_m2": "The energy to part the interface into two relaxed slabs, with the film still strained.", "shortest_distance_across_A": "The shortest distance between an atom of the substrate and one of the film.", "interface_dipole_eV": "How far joining raises the film's levels against the substrate's, from where a common vacuum level puts them.", "standard_errors": "Rough allowances for tied endings, a field in a slab, charge in r²SCAN's bands or a semimetal's gap on the k-mesh. They aren't statistical, and leave out the method's own error."}, "search": ["the learned potential PET-MAD, with D3's dispersion, relaxed 32 placings, and has a work of separation of 0.79 J/m² for this one", "LuVO₄ ends, before relaxing and in one cell of its face, in O₂, Lu₂V₂O₄ at 1.3 Å, O₂ at 2.6 Å", "YSi₂ ends, before relaxing and in one cell of its face, in YSi₂, YSi₂ at 2.0 Å"], "other_endings": [], "bonding": "shortest distance across 1.75 Å (Si–O, the film's atom first); contacts within 1.17 times their covalent radii and 0.7 Å of both atoms' shortest: Si–O 1.2 per nm² at 1.75 Å, Y–O 4.6 per nm² at 2.23–2.57 Å, Si–Lu 2.3 per nm² at 3.27–3.28 Å", "structure": {"cell_A": [[0.0, 6.945, 0.0], [-12.39, 0.0, 0.0], [0.0, 0.0, 46.08]], "symbols": "O O Lu Lu V V O O O O O O O O Lu Lu V V O O O O O O O O Lu Lu V V O O O O O O O O Lu Lu V V O O O O O O O O Lu Lu V V O O O O O O O O Lu Lu V V O O O O O O O O Lu Lu V V O O O O O O O O Lu Lu V V O O O O O O O O Lu Lu V V O O O O O O O O Lu Lu V V O O O O O O O O Lu Lu V V O O O O O O O O Lu Lu V V O O O O O O Y Si Si Y Si Si Y Si Si Y Si Si Y Si Si Y Si Si Y Si Si Y Si Si Y Si Si Y Si Si Y Si Si Y Si Si Y Si Si Y Si Si Y Si Si Y Si Si Y Si Si Y Si Si", "substrate_atoms": 144, "positions_from_the_learned_potential_A": [[-1.19, 3.47, 7.03], [-0.35, 0.0, 7.03], [-4.67, 6.94, 8.37], [-3.07, 3.47, 8.37], [-6.22, 3.47, 8.21], [-1.52, 6.94, 8.21], [-5.07, 2.18, 8.16], [-2.67, 1.29, 8.17], [-5.07, 4.76, 8.16], [-2.66, 5.65, 8.16], [-0.48, 6.94, 9.6], [-1.06, 3.47, 9.6], [-4.2, 6.94, 10.49], [-3.54, 3.47, 10.49], [-1.52, 3.47, 11.77], [-6.21, 0.0, 11.77], [-3.11, 6.94, 11.8], [-4.63, 3.47, 11.8], [-2.02, 5.64, 11.81], [-5.72, 4.78, 11.8], [-2.02, 1.3, 11.8], [-5.72, 2.17, 11.8], [-3.55, 3.47, 13.11], [-4.19, 0.0, 13.11], [-1.1, 3.47, 13.96], [-0.45, 6.95, 13.96], [-4.65, 0.0, 15.27], [-3.1, 3.47, 15.27], [-6.19, 3.47, 15.27], [-1.55, 0.0, 15.27], [-5.1, 2.16, 15.27], [-2.64, 1.31, 15.27], [-5.1, 4.78, 15.27], [-2.64, 5.64, 15.27], [-0.45, 0.0, 16.58], [-1.1, 3.47, 16.58], [-4.19, 0.0, 17.44], [-3.55, 3.47, 17.44], [-1.55, 3.47, 18.75], [-6.19, 0.0, 18.75], [-3.1, 0.0, 18.75], [-4.65, 3.47, 18.75], [-2.0, 5.64, 18.75], [-5.74, 4.78, 18.75], [-2.0, 1.31, 18.75], [-5.74, 2.16, 18.75], [-3.55, 3.47, 20.06], [-4.19, 0.0, 20.06], [-1.1, 3.47, 20.91], [-0.45, 6.95, 20.91], [-4.63, 0.01, 22.19], [-3.09, 3.48, 22.17], [-6.2, 3.47, 22.21], [-1.51, 0.01, 22.22], [-5.11, 2.17, 22.21], [-2.6, 1.31, 22.26], [-5.12, 4.79, 22.23], [-2.62, 5.66, 22.26], [-0.36, 6.94, 23.51], [-1.1, 3.51, 23.53], [-4.22, 0.11, 24.44], [-3.6, 3.5, 24.37], [-1.6, 3.53, 25.64], [-6.22, 0.1, 25.73], [-3.12, 0.06, 25.72], [-4.68, 3.62, 25.68], [-1.97, 5.74, 25.65], [-5.85, 4.85, 25.56], [-2.09, 1.4, 25.8], [-5.73, 2.25, 25.82], [-3.52, 3.91, 26.92], [-4.2, 6.75, 27.05], [-7.38, 3.47, 7.03], [-6.55, 0.0, 7.03], [-10.86, 6.94, 8.37], [-9.26, 3.47, 8.37], [-0.02, 3.47, 8.21], [-7.71, 6.94, 8.21], [-11.27, 2.18, 8.16], [-8.86, 1.29, 8.17], [-11.26, 4.76, 8.16], [-8.86, 5.65, 8.16], [-6.68, 6.94, 9.6], [-7.25, 3.47, 9.6], [-10.39, 6.94, 10.49], [-9.73, 3.47, 10.49], [-7.72, 3.47, 11.77], [-0.02, 0.0, 11.77], [-9.3, 6.94, 11.8], [-10.83, 3.47, 11.8], [-8.22, 5.64, 11.81], [-11.92, 4.78, 11.8], [-8.21, 1.3, 11.8], [-11.91, 2.17, 11.8], [-9.75, 3.47, 13.11], [-10.39, 0.0, 13.11], [-7.29, 3.47, 13.96], [-6.65, 6.95, 13.96], [-10.84, 0.0, 15.27], [-9.29, 3.47, 15.27], [0.0, 3.47, 15.27], [-7.74, 0.0, 15.27], [-11.29, 2.16, 15.27], [-8.84, 1.31, 15.27], [-11.29, 4.78, 15.27], [-8.84, 5.64, 15.27], [-6.65, 0.0, 16.58], [-7.29, 3.47, 16.58], [-10.39, 0.0, 17.44], [-9.75, 3.47, 17.44], [-7.74, 3.47, 18.75], [0.0, 0.0, 18.75], [-9.29, 0.0, 18.75], [-10.84, 3.47, 18.75], [-8.2, 5.64, 18.75], [-11.94, 4.78, 18.75], [-8.2, 1.31, 18.75], [-11.94, 2.16, 18.75], [-9.75, 3.47, 20.06], [-10.39, 0.0, 20.06], [-7.29, 3.47, 20.91], [-6.65, 6.95, 20.91], [-10.78, 6.94, 22.23], [-9.29, 3.47, 22.17], [-0.0, 3.48, 22.21], [-7.72, 0.0, 22.23], [-11.31, 2.16, 22.26], [-8.84, 1.29, 22.27], [-11.3, 4.78, 22.22], [-8.81, 5.64, 22.24], [-6.68, 6.95, 23.58], [-7.28, 3.44, 23.54], [-10.23, 6.78, 24.68], [-9.71, 3.57, 24.38], [-7.78, 3.45, 25.63], [-0.01, 6.92, 25.63], [-9.35, 6.9, 26.14], [-10.91, 3.42, 25.59], [-8.14, 5.62, 26.51], [-12.01, 4.72, 25.79], [-8.21, 1.27, 25.85], [-11.99, 2.12, 25.57], [-9.82, 3.26, 26.94], [-10.8, 6.72, 27.18], [-11.6, 2.3, 38.74], [-1.26, 0.04, 39.05], [-1.27, 4.55, 39.04], [-11.59, 5.76, 37.01], [-1.27, 3.48, 36.96], [-1.27, 1.11, 36.96], [-11.59, 2.29, 34.92], [-1.26, 6.91, 34.95], [-1.26, 4.61, 34.94], [-11.59, 5.75, 32.94], [-1.25, 3.44, 32.91], [-1.25, 1.11, 32.91], [-11.56, 2.27, 30.95], [-1.3, 6.84, 30.91], [-1.34, 4.49, 30.81], [-11.51, 5.76, 29.06], [-1.03, 3.32, 28.81], [-1.29, 0.95, 28.85], [-3.34, 2.3, 38.74], [-5.39, 0.04, 39.05], [-5.4, 4.55, 39.04], [-3.33, 5.76, 37.01], [-5.4, 3.48, 36.96], [-5.4, 1.11, 36.96], [-3.33, 2.29, 34.92], [-5.39, 6.91, 34.95], [-5.39, 4.61, 34.94], [-3.33, 5.72, 32.92], [-5.35, 3.38, 32.97], [-5.39, 1.02, 32.84], [-3.33, 2.21, 30.94], [-5.37, 6.9, 30.66], [-5.44, 4.56, 30.94], [-3.42, 5.36, 28.69], [-5.56, 3.32, 28.96], [-6.37, 1.13, 28.83], [-7.47, 2.3, 38.74], [-9.52, 0.04, 39.05], [-9.53, 4.55, 39.04], [-7.46, 5.76, 37.01], [-9.53, 3.48, 36.96], [-9.53, 1.11, 36.96], [-7.46, 2.29, 34.92], [-9.52, 6.91, 34.95], [-9.52, 4.61, 34.94], [-7.46, 5.76, 32.96], [-9.58, 3.46, 32.98], [-9.54, 1.12, 32.96], [-7.48, 2.37, 31.23], [-9.55, 6.91, 30.92], [-9.54, 4.51, 30.92], [-7.6, 5.49, 28.95], [-9.66, 3.4, 28.7], [-8.9, 1.17, 29.01]], "relaxed_positions_A": [[-1.19, 3.47, 7.03], [-0.35, 0.0, 7.03], [-4.67, 6.94, 8.37], [-3.07, 3.47, 8.37], [-6.22, 3.47, 8.21], [-1.52, 6.94, 8.21], [-5.07, 2.18, 8.16], [-2.67, 1.29, 8.17], [-5.07, 4.76, 8.16], [-2.66, 5.65, 8.16], [-0.48, 6.94, 9.6], [-1.06, 3.47, 9.6], [-4.2, 6.94, 10.49], [-3.54, 3.47, 10.49], [-1.52, 3.47, 11.77], [-6.21, 0.0, 11.77], [-3.11, 6.94, 11.8], [-4.63, 3.47, 11.8], [-2.02, 5.64, 11.81], [-5.72, 4.78, 11.8], [-2.02, 1.3, 11.8], [-5.72, 2.17, 11.8], [-3.55, 3.47, 13.11], [-4.19, 0.0, 13.11], [-1.1, 3.47, 13.96], [-0.45, 6.95, 13.96], [-4.65, 0.0, 15.27], [-3.1, 3.47, 15.27], [-6.19, 3.47, 15.27], [-1.55, 0.0, 15.27], [-5.1, 2.16, 15.27], [-2.64, 1.31, 15.27], [-5.1, 4.78, 15.27], [-2.64, 5.64, 15.27], [-0.45, 0.0, 16.58], [-1.1, 3.47, 16.58], [-4.19, 0.0, 17.44], [-3.55, 3.47, 17.44], [-1.55, 3.47, 18.75], [-6.19, 0.0, 18.75], [-3.1, 0.0, 18.75], [-4.65, 3.47, 18.75], [-2.0, 5.64, 18.75], [-5.74, 4.78, 18.75], [-2.0, 1.31, 18.75], [-5.74, 2.16, 18.75], [-3.55, 3.47, 20.06], [-4.19, 0.0, 20.06], [-1.1, 3.47, 20.91], [-0.45, 6.95, 20.91], [-4.63, 0.01, 22.21], [-3.09, 3.48, 22.2], [-6.18, 3.47, 22.2], [-1.53, 0.01, 22.21], [-5.09, 2.17, 22.2], [-2.62, 1.32, 22.23], [-5.1, 4.79, 22.21], [-2.65, 5.66, 22.24], [-0.37, 6.94, 23.49], [-1.11, 3.51, 23.5], [-4.24, 0.11, 24.39], [-3.58, 3.5, 24.35], [-1.6, 3.54, 25.6], [-6.21, 0.09, 25.68], [-3.12, 0.06, 25.68], [-4.67, 3.61, 25.67], [-1.95, 5.74, 25.62], [-5.85, 4.84, 25.55], [-2.08, 1.41, 25.77], [-5.73, 2.25, 25.77], [-3.47, 3.88, 26.89], [-4.2, 6.75, 27.0], [-7.38, 3.47, 7.03], [-6.55, 0.0, 7.03], [-10.86, 6.94, 8.37], [-9.26, 3.47, 8.37], [-0.02, 3.47, 8.21], [-7.71, 6.94, 8.21], [-11.27, 2.18, 8.16], [-8.86, 1.29, 8.17], [-11.26, 4.76, 8.16], [-8.86, 5.65, 8.16], [-6.68, 6.94, 9.6], [-7.25, 3.47, 9.6], [-10.39, 6.94, 10.49], [-9.73, 3.47, 10.49], [-7.72, 3.47, 11.77], [-0.02, 0.0, 11.77], [-9.3, 6.94, 11.8], [-10.83, 3.47, 11.8], [-8.22, 5.64, 11.81], [-11.92, 4.78, 11.8], [-8.21, 1.3, 11.8], [-11.91, 2.17, 11.8], [-9.75, 3.47, 13.11], [-10.39, 0.0, 13.11], [-7.29, 3.47, 13.96], [-6.65, 6.95, 13.96], [-10.84, 0.0, 15.27], [-9.29, 3.47, 15.27], [0.0, 3.47, 15.27], [-7.74, 0.0, 15.27], [-11.29, 2.16, 15.27], [-8.84, 1.31, 15.27], [-11.29, 4.78, 15.27], [-8.84, 5.64, 15.27], [-6.65, 0.0, 16.58], [-7.29, 3.47, 16.58], [-10.39, 0.0, 17.44], [-9.75, 3.47, 17.44], [-7.74, 3.47, 18.75], [0.0, 0.0, 18.75], [-9.29, 0.0, 18.75], [-10.84, 3.47, 18.75], [-8.2, 5.64, 18.75], [-11.94, 4.78, 18.75], [-8.2, 1.31, 18.75], [-11.94, 2.16, 18.75], [-9.75, 3.47, 20.06], [-10.39, 0.0, 20.06], [-7.29, 3.47, 20.91], [-6.65, 6.95, 20.91], [-10.79, 6.94, 22.28], [-9.28, 3.47, 22.19], [0.01, 3.48, 22.2], [-7.74, -0.0, 22.23], [-11.28, 2.17, 22.24], [-8.84, 1.3, 22.25], [-11.28, 4.78, 22.21], [-8.83, 5.64, 22.23], [-6.66, 6.94, 23.56], [-7.29, 3.45, 23.52], [-10.28, 6.85, 24.59], [-9.7, 3.55, 24.36], [-7.77, 3.44, 25.6], [-0.01, 6.93, 25.59], [-9.35, 6.91, 26.07], [-10.91, 3.42, 25.57], [-8.14, 5.63, 26.42], [-12.03, 4.71, 25.73], [-8.18, 1.27, 25.8], [-12.01, 2.13, 25.56], [-9.79, 3.32, 26.92], [-10.83, 6.7, 27.09], [-11.6, 2.37, 38.69], [-1.27, 0.12, 39.0], [-1.27, 4.62, 39.0], [-11.59, 5.84, 36.97], [-1.27, 3.55, 36.91], [-1.27, 1.18, 36.91], [-11.59, 2.36, 34.88], [-1.26, 6.99, 34.9], [-1.26, 4.69, 34.9], [-11.56, 5.76, 32.91], [-1.25, 3.43, 32.89], [-1.27, 1.13, 32.85], [-11.57, 2.22, 30.91], [-1.24, 6.79, 30.9], [-1.34, 4.46, 30.79], [-11.52, 5.74, 28.99], [-1.05, 3.28, 28.82], [-1.32, 0.9, 28.84], [-3.34, 2.37, 38.69], [-5.4, 0.12, 39.0], [-5.4, 4.62, 39.0], [-3.33, 5.84, 36.97], [-5.4, 3.55, 36.91], [-5.4, 1.18, 36.91], [-3.33, 2.36, 34.88], [-5.39, 6.99, 34.9], [-5.39, 4.69, 34.9], [-3.34, 5.73, 32.9], [-5.36, 3.41, 32.95], [-5.37, 1.06, 32.78], [-3.32, 2.16, 30.87], [-5.35, 6.86, 30.64], [-5.42, 4.52, 30.89], [-3.39, 5.39, 28.66], [-5.6, 3.3, 28.9], [-6.33, 1.1, 28.79], [-7.47, 2.37, 38.69], [-9.53, 0.12, 39.0], [-9.53, 4.62, 39.0], [-7.46, 5.84, 36.97], [-9.53, 3.55, 36.91], [-9.53, 1.18, 36.91], [-7.46, 2.36, 34.88], [-9.52, 6.99, 34.9], [-9.52, 4.69, 34.9], [-7.46, 5.78, 32.97], [-9.56, 3.47, 32.96], [-9.55, 1.13, 32.89], [-7.48, 2.32, 31.18], [-9.55, 6.87, 30.87], [-9.55, 4.47, 30.87], [-7.6, 5.51, 28.93], [-9.62, 3.35, 28.66], [-8.93, 1.13, 28.95]], "largest_force_eV_per_A": 0.06}, "notes_on_the_results": {"warnings": ["The Fermi level has reached r²SCAN's own conduction band, whose carriers hold it back, so the barriers are less sure. The edges are read just behind the relaxed atoms."]}, "run_times": ["structure search with the learned potential PET-MAD and D3 (198 atoms): 363 s on 16 vCPUs (AMD EPYC).", "r²SCAN+rVV10 potentials and edges of a bulk crystal in our DFT code (12 atoms): 6 s on 16 vCPUs (AMD EPYC).", "HSE06 band edges of a bulk crystal in our DFT code (12 atoms): 53 s on 16 vCPUs (AMD EPYC).", "r²SCAN+rVV10 relaxation of a slab in our DFT code, 2 runs (144 to 198 atoms): 817 to 5,805 s each on 16 vCPUs (Intel Xeon).", "r²SCAN+rVV10 single point of a slab in our DFT code (198 atoms): 3,836 s on 60 vCPUs (Intel Xeon).", "r²SCAN+rVV10 single point of a slab in our DFT code (144 atoms): 1,628 s on 16 vCPUs (Intel Xeon).", "r²SCAN+rVV10 relaxation of a slab in our DFT code (54 atoms): 30 s on 16 vCPUs (Intel Xeon).", "r²SCAN+rVV10 single point of a slab in our DFT code (54 atoms): 70 s on 16 vCPUs (Intel Xeon)."]}